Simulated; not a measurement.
{"material": "amorphous Si₅₈Y₃₇Ti₅ oxide", "family": "silicate, aluminate and oxynitride glasses", "design": {"Al": 0, "Mg": 0, "Sr": 0, "La": 0, "Y": 37, "Sc": 0, "Ta": 0, "Ti": 5, "nitrogen": 0}, "nominal_atomic_percent": {"Si": 20.6, "Y": 13.14, "Ti": 1.78, "O": 64.48}, "method": "One small cell of this glass, which a learned potential quenched from the melt. r²SCAN in the DFT code relaxed the atoms without spin, in a cell whose volume the potential had set, and HSE06 was run on the result. A gap lies between a cell's highest filled and lowest empty levels at Γ, so tail and defect states count. The formation energy is from the elements' crystals and O₂ and N₂ molecules, with no correction. The quench is many orders of magnitude faster than any real melt's, and the glass has no hydrogen or pores, so a deposited film may be denser or lighter. This composition may crystallise or unmix when it is really melted.", "check_against_measurements": "None of these values has been checked against measurements.", "atoms_in_the_cell": {"O": 51, "Si": 16, "Ti": 2, "Y": 10}, "shows_crystalline_order": false, "formation_energy_ev_per_atom": -3.249, "r2scan_gap_ev": 3.565, "hse06_gap_ev": 4.937, "relaxation": {"converged": true, "steps": 7, "energy_change_ev": -0.115, "largest_force_left_ev_per_angstrom": 0.05}, "structure_from_the_learned_potential": {"cubic_cell_side_angstrom": 10.3, "positions_angstrom": {"O": [[4.671, 2.004, 5.556], [6.974, 4.832, 0.09], [6.515, 0.255, 5.712], [6.021, 8.48, 3.873], [0.227, 9.5, 4.063], [6.956, 3.653, 2.397], [1.899, 5.708, 0.807], [0.273, 7.951, 1.681], [8.524, 9.466, 2.347], [2.374, 1.356, 6.793], [3.293, 4.728, 2.895], [9.802, 6.312, 9.831], [9.495, 6.451, 7.17], [4.37, 5.21, 9.869], [8.952, 6.528, 4.492], [6.955, 2.851, 6.609], [4.404, 9.979, 1.798], [3.59, 3.854, 6.984], [1.175, 8.462, 9.672], [4.932, 1.756, 0.205], [8.961, 5.223, 2.102], [7.98, 0.87, 8.304], [4.03, 2.216, 2.67], [6.119, 9.846, 9.825], [1.965, 8.317, 6.49], [5.908, 5.342, 5.35], [0.255, 1.122, 8.897], [8.31, 2.373, 0.5], [2.441, 2.945, 4.734], [9.525, 4.097, 4.569], [2.026, 3.118, 10.147], [9.743, 9.542, 7.341], [8.973, 4.247, 8.227], [5.365, 1.311, 7.996], [4.012, 6.819, 7.654], [1.389, 2.817, 2.518], [4.586, 8.793, 6.013], [6.156, 5.082, 7.996], [0.947, 5.784, 3.34], [8.743, 8.609, 10.15], [7.244, 8.183, 6.3], [1.278, 5.151, 8.346], [9.683, 1.718, 6.366], [3.477, 10.078, 9.407], [3.132, 7.277, 2.47], [9.042, 1.896, 2.844], [6.497, 1.137, 2.191], [3.522, 6.412, 5.319], [0.842, 0.084, 1.657], [6.545, 6.38, 2.105], [6.303, 7.28, 9.639]], "Si": [[10.101, 9.376, 2.5], [9.468, 0.855, 7.688], [5.864, 5.754, 9.5], [4.92, 0.53, 9.39], [5.959, 1.595, 6.442], [10.132, 7.817, 0.057], [7.717, 2.228, 2.021], [3.239, 2.496, 6.121], [3.438, 7.672, 6.37], [7.386, 5.065, 1.684], [9.999, 5.517, 8.415], [9.677, 5.402, 3.585], [4.909, 1.212, 1.772], [2.819, 3.157, 3.135], [6.132, 8.984, 5.414], [2.227, 5.919, 2.357]], "Ti": [[2.523, 4.705, 9.668], [4.663, 5.323, 6.709]], "Y": [[2.559, 8.984, 1.07], [9.981, 8.082, 5.707], [6.753, 8.774, 1.499], [0.148, 2.052, 4.44], [7.315, 2.952, 8.9], [4.979, 6.51, 3.646], [7.521, 8.866, 8.419], [0.308, 2.022, 0.702], [1.756, 9.975, 8.022], [8.009, 4.915, 6.144]]}}, "structure_relaxed_by_dft": {"cubic_cell_side_angstrom": 10.3, "positions_angstrom": {"O": [[4.691, 2.007, 5.532], [6.986, 4.828, 0.092], [6.52, 0.238, 5.728], [5.962, 8.445, 3.911], [0.255, 9.438, 4.045], [6.987, 3.67, 2.421], [1.852, 5.648, 0.791], [0.27, 7.946, 1.664], [8.514, 9.444, 2.384], [2.416, 1.388, 6.81], [3.277, 4.725, 2.873], [9.768, 6.342, 9.799], [9.518, 6.397, 7.143], [4.387, 5.181, 9.889], [8.937, 6.543, 4.468], [6.955, 2.847, 6.616], [4.408, 10.001, 1.78], [3.604, 3.88, 6.971], [1.173, 8.472, 9.656], [4.961, 1.783, 0.193], [8.979, 5.237, 2.081], [7.969, 0.893, 8.288], [4.032, 2.226, 2.652], [6.111, 9.86, 9.816], [1.957, 8.303, 6.529], [5.912, 5.339, 5.34], [0.241, 1.117, 8.898], [8.293, 2.362, 0.495], [2.455, 2.951, 4.725], [9.509, 4.111, 4.536], [2.094, 3.073, 10.15], [9.722, 9.535, 7.336], [8.966, 4.224, 8.254], [5.343, 1.312, 7.981], [4.016, 6.82, 7.678], [1.37, 2.812, 2.521], [4.551, 8.841, 6.082], [6.174, 5.138, 8.004], [0.942, 5.803, 3.341], [8.747, 8.645, 10.166], [7.179, 8.145, 6.332], [1.265, 5.107, 8.392], [9.723, 1.694, 6.366], [3.471, 10.112, 9.417], [3.113, 7.252, 2.434], [9.054, 1.873, 2.826], [6.501, 1.15, 2.204], [3.572, 6.446, 5.338], [0.822, 0.076, 1.647], [6.573, 6.379, 2.117], [6.287, 7.288, 9.708]], "Si": [[10.096, 9.354, 2.498], [9.459, 0.846, 7.688], [5.857, 5.765, 9.522], [4.92, 0.551, 9.387], [5.964, 1.589, 6.433], [10.131, 7.835, 0.04], [7.724, 2.238, 2.025], [3.266, 2.514, 6.111], [3.437, 7.678, 6.404], [7.404, 5.068, 1.675], [9.994, 5.495, 8.419], [9.671, 5.425, 3.566], [4.926, 1.226, 1.757], [2.809, 3.159, 3.12], [6.091, 8.969, 5.446], [2.205, 5.903, 2.33]], "Ti": [[2.533, 4.664, 9.672], [4.69, 5.341, 6.714]], "Y": [[2.557, 8.995, 1.061], [10.009, 8.072, 5.705], [6.788, 8.744, 1.469], [0.139, 2.089, 4.441], [7.275, 2.964, 8.898], [4.985, 6.475, 3.64], [7.513, 8.881, 8.415], [0.288, 2.014, 0.687], [1.769, 10.011, 8.019], [8.019, 4.929, 6.125]]}}, "run_times": ["a learned potential's quench at 7 K/ps in LAMMPS, 4 melts to a run, 4 runs (397 atoms): 3,460 to 4,140 s each on 4 vCPUs (AMD EPYC).", "a learned potential's quench of 6 small cells in LAMMPS (79 atoms): 236 s on 4 vCPUs (AMD EPYC).", "r²SCAN relaxation, 6 runs (79 to 84 atoms): 36 to 75 s each on 16 vCPUs (AMD EPYC, Intel Xeon).", "r²SCAN single point, 6 runs (79 to 84 atoms): 6 to 13 s each on 16 vCPUs (AMD EPYC).", "HSE06 single point, 6 runs (79 to 84 atoms): 13 to 25 s each on 16 vCPUs (AMD EPYC, Intel Xeon)."]}